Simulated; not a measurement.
{"material": "Pmmn TaNi₃(001) on R-3m MgCN₂(01-12)", "family": "metals on semiconductors and insulators", "design": {"substrate": "MgCN2", "film": "TaNi3", "fit": 1}, "method": "One abrupt interface between two stoichiometric slabs in vacuum, at 0 K, with the film strained to the substrate. Indices are on the axes of each space group's standard setting. Each crystal was relaxed beforehand in r²SCAN+rVV10 in VASP. The learned potential PET-MAD ranked its faces and endings, and with D3 chose the arrangement, and but for magnetic metals and some other magnets set the film's thinning and inner displacements and each slab's far face, which DFT holds as they are. r²SCAN+rVV10 in our DFT code (PAW, 480 eV, dipole correction) relaxed up to 6 Å on each side of the interface, and the same atoms of each slab alone, for up to three pairs of endings. The values are those of the pair with the highest work of separation less the cost of its two cuts, which is the potential's less what the bare slabs gain in DFT. Band edges are those of the unstrained bulk crystals in HSE06, plus any spin–orbit shift from r²SCAN in VASP, lined up by the atoms' potentials in each slab's middle, and followed to the interface along any field there.", "check_against_measurements": {"summary": "The barriers were compared with published measurements on 249 pairs, whatever face was measured and with a pair's two barriers related by its measured gap, and were 0.45 eV off for electrons and 0.53 for holes (root mean square), with the largest misses on wide gaps. Their differences between two substrates under one metal beat predicting none, though for electrons only narrowly without the gaps of over 5 eV, but those between two metals on one substrate didn't: they were 0.44 eV off against 0.38, though 70% of those measured at 0.2 eV or more had the right sign. The works were compared with those of 62 pairs, mostly from liquid drops on ceramics or glass and then raised by 28% (the median by which the solid metals' calculated surface energies exceed their liquids' measured surface tensions), and were 0.76 J/m² too high on average, most of all on nitrides, SiC and diamond, and their differences were worse than predicting none (1.04 against 0.54 J/m²). The dipole is unchecked. Where two metals' barriers were calculated to differ by 0.65 eV or more, the measured difference was typically a third of that, so a ranking of metals is the calculation's, and may not hold in real contacts. The 25 electron barriers that were calculated at 0.6 eV or less, with 1.5 eV or more for holes, were 0.5 eV too low on average. About a fifth of the library was added after this comparison: most of its magnets, ordered alloys and semimetals, every crystal of over 24 atoms, and those with Pr, Nd or a noble gas. Eleven electron barriers with those metals, seven of them Cr's, were then 0.77 eV off, or 0.43 without Cr on BN, which was 2.2 eV too low. Three more were stopped unfinished.", "properties": {"electron barrier": {"bar": "missed, with an error in a change of substrate of 0.63 eV, against a bar of 0.40 and 1.31 for predicting no change", "least_change_taken_as_resolved": "0.65 eV"}, "hole barrier": {"bar": "missed, with an error in a change of substrate of 0.80 eV, against a bar of 0.40 and 1.71 for predicting no change", "least_change_taken_as_resolved": "0.8 eV"}}, "failed": {"a barrier's change between two metals on one substrate": "an error of 0.44 eV, against a bar of 0.40 and 0.38 for predicting no change", "work of separation": "an error in a change of 1.04 J/m², against a bar of 0.45 and 0.54 for predicting no change"}}, "known_limit": "Against measurements of liquid metals on crystals with a gap, this method's works of separation did worse than predicting no change. They are those of ideal, clean faces, and can be many times the measured ones, above all on diamond, SiC and nitrides. Our DFT code often warns that a k-mesh, which is shifted off Γ, lacks the crystal's symmetry. For 107 bulk crystals with that warning, the HSE06 gaps were within 0.1 eV of VASP's. Its effect on the slabs is untested.", "warnings": ["Nothing tests how far the two crystals would react in time, or whether this interface could be grown. Other faces, endings or oxygen contents can give very different values."], "substrate": {"formula": "MgCN2", "space_group": "R-3m", "lattice_lengths_A": [3.243, 3.243, 14.116], "face": "(01-12)", "cells_in_the_ending": 1, "outer_planes_before_relaxing": "N, MgC at 0.5 Å, N at 0.9 Å, N at 2.6 Å", "on_the_relaxed_bare_face": "each element's outermost atom lies at a depth of 0.0 Å for N, 0.3 Å for C and 0.5 Å for Mg", "hse06_gap_eV": 5.03, "r2scan_rvv10_gap_without_spin_orbit_coupling_eV": 4.21, "spin_orbit_coupling_included": false, "bare_ionisation_energy_eV": 6.16, "bare_electron_affinity_eV": 1.13}, "film": {"formula": "TaNi3", "space_group": "Pmmn", "lattice_lengths_A": [4.198, 5.043, 4.493], "face": "(001)", "cells_in_the_ending": 1, "outer_planes_before_relaxing": "Ni₂, TaNi at 0.8 Å, TaNi at 2.3 Å", "on_the_relaxed_bare_face": "each element's outermost atom lies at a depth of 0.0 Å for Ni and 0.8 Å for Ta", "note": "The lattice lengths are the unstrained crystal's, and the bare levels the strained film's.", "bare_work_function_eV": 4.92}, "fit": "3 cells of TaNi₃(001) on 4 of MgCN₂(01-12), with [010] along [01-1-1], in 65.7 Å² and 184 atoms; the film is strained by +3.0% and +0.4% in the plane and −1.2% along its normal", "values": {"electron_barrier_eV": 2.66, "hole_barrier_eV": 2.37, "work_of_separation_J_per_m2": 1.02, "shortest_distance_across_A": 2.02, "interface_dipole_eV": 1.13}, "standard_errors": {}, "definitions": {"electron_barrier_eV": "The substrate's conduction edge less the Fermi level.", "hole_barrier_eV": "The Fermi level less the substrate's valence edge.", "work_of_separation_J_per_m2": "The energy to part the interface into two relaxed slabs, with the film still strained.", "shortest_distance_across_A": "The shortest distance between an atom of the substrate and one of the film.", "interface_dipole_eV": "How far joining raises the film's levels against the substrate's, from where a common vacuum level puts them."}, "search": ["the learned potential PET-MAD, with D3's dispersion, relaxed 32 placings, and has a work of separation of 1.12 J/m² for this one", "MgCN₂ ends, before relaxing and in one cell of its face, in N, MgC at 0.5 Å, N at 0.9 Å, N at 2.6 Å", "TaNi₃ ends, before relaxing and in one cell of its face, in Ni₂, TaNi at 0.8 Å, TaNi at 2.3 Å"], "other_endings": [], "bonding": "shortest distance across 2.02 Å (Ni–N, the film's atom first); contacts within 1.17 times their covalent radii and 0.7 Å of both atoms' shortest: Ni–N 4.6 per nm² at 2.02–2.09 Å, Ta–N 1.5 per nm² at 2.65 Å, Ni–Mg 9.1 per nm² at 2.66–2.99 Å", "structure": {"cell_A": [[0.0, 5.064, 0.0], [-12.971, 0.0, 0.0], [0.0, 0.0, 43.2]], "symbols": "N Mg C N N Mg C N N Mg C N N Mg C N N Mg C N N Mg C N N Mg C N N Mg C N N Mg C N N Mg C N N Mg C N N Mg C N N Mg C N N Mg C N N Mg C N N Mg C N N Mg C N N Mg C N N Mg C N N Mg C N N Mg C N N Mg C N N Mg C N N Mg C N N Mg C N N Mg C N N Mg C N N Mg C N Ni Ni Ni Ta Ta Ni Ni Ni Ni Ni Ni Ta Ta Ni Ni Ni Ni Ni Ni Ta Ta Ni Ni Ni Ni Ni Ni Ta Ta Ni Ni Ni Ni Ni Ni Ta Ta Ni Ni Ni Ni Ni Ni Ta Ta Ni Ni Ni Ni Ni Ni Ta Ta Ni Ni Ni Ni Ni Ni Ta Ta Ni Ni Ni Ni Ni Ni Ta Ta Ni Ni Ni", "substrate_atoms": 112, "positions_from_the_learned_potential_A": [[-8.11, 2.48, 6.55], [-6.49, 3.78, 6.99], [-8.11, 1.31, 6.87], [-8.11, 0.13, 7.24], [-6.49, 3.56, 9.12], [-8.11, 4.95, 9.48], [-9.73, 2.41, 9.53], [-9.73, 1.26, 9.95], [-8.11, 4.58, 11.67], [-9.73, 0.91, 12.12], [-8.11, 3.44, 12.12], [-8.11, 2.3, 12.57], [-6.49, 0.56, 14.27], [-8.11, 1.95, 14.73], [-6.49, 4.48, 14.73], [-9.73, 3.34, 15.18], [-8.11, 1.59, 16.88], [-9.73, 2.99, 17.34], [-8.11, 0.46, 17.34], [-8.11, 4.38, 17.79], [-6.49, 2.62, 19.55], [-8.11, 4.04, 19.94], [-9.73, 1.49, 20.0], [-9.74, 0.35, 20.46], [-8.1, 3.64, 22.2], [-9.77, 5.03, 22.63], [-8.11, 2.48, 22.57], [-8.11, 1.3, 22.91], [-4.87, 2.48, 6.55], [-3.24, 3.78, 6.99], [-4.86, 1.31, 6.87], [-4.86, 0.13, 7.24], [-3.24, 3.56, 9.12], [-4.87, 4.95, 9.48], [-6.49, 2.41, 9.53], [-6.49, 1.26, 9.95], [-4.86, 4.58, 11.67], [-6.49, 0.91, 12.12], [-4.86, 3.44, 12.12], [-4.86, 2.3, 12.57], [-3.24, 0.56, 14.27], [-4.86, 1.95, 14.73], [-3.24, 4.48, 14.73], [-6.49, 3.34, 15.18], [-4.86, 1.59, 16.88], [-6.49, 2.99, 17.34], [-4.86, 0.46, 17.34], [-4.86, 4.38, 17.79], [-3.25, 2.64, 19.51], [-4.87, 4.04, 19.92], [-6.48, 1.49, 20.0], [-6.47, 0.35, 20.46], [-4.83, 3.63, 22.15], [-6.44, 5.03, 22.63], [-4.8, 2.5, 22.59], [-4.78, 1.35, 23.02], [-1.62, 2.48, 6.55], [-0.0, 3.78, 6.99], [-1.62, 1.31, 6.87], [-1.62, 0.13, 7.24], [-0.0, 3.56, 9.12], [-1.62, 4.95, 9.48], [-3.24, 2.41, 9.53], [-3.24, 1.26, 9.95], [-1.62, 4.58, 11.67], [-3.24, 0.91, 12.12], [-1.62, 3.44, 12.12], [-1.62, 2.3, 12.57], [-0.0, 0.56, 14.27], [-1.62, 1.95, 14.73], [-0.0, 4.48, 14.73], [-3.24, 3.34, 15.18], [-1.62, 1.59, 16.88], [-3.24, 2.99, 17.34], [-1.62, 0.46, 17.34], [-1.62, 4.38, 17.79], [-12.97, 2.64, 19.51], [-1.62, 4.04, 19.89], [-3.24, 1.51, 19.95], [-3.24, 0.37, 20.4], [-1.62, 3.7, 22.06], [-3.18, 0.01, 22.5], [-1.62, 2.58, 22.54], [-1.62, 1.45, 23.03], [-11.35, 2.48, 6.55], [-9.73, 3.78, 6.99], [-11.35, 1.31, 6.87], [-11.35, 0.13, 7.24], [-9.73, 3.56, 9.12], [-11.35, 4.95, 9.48], [-0.0, 2.41, 9.53], [-0.0, 1.26, 9.95], [-11.35, 4.58, 11.67], [0.0, 0.91, 12.12], [-11.35, 3.44, 12.12], [-11.35, 2.3, 12.57], [-9.73, 0.56, 14.27], [-11.35, 1.95, 14.73], [-9.73, 4.48, 14.73], [-12.97, 3.34, 15.18], [-11.35, 1.59, 16.88], [0.0, 2.99, 17.34], [-11.35, 0.46, 17.34], [-11.35, 4.38, 17.79], [-9.72, 2.62, 19.55], [-11.34, 4.04, 19.92], [-12.97, 1.51, 19.95], [-12.97, 0.37, 20.4], [-11.38, 3.63, 22.15], [-0.06, 0.01, 22.5], [-11.41, 2.5, 22.59], [-11.43, 1.35, 23.03], [-10.27, 0.94, 36.65], [-10.27, 3.44, 36.65], [-8.11, 2.19, 36.02], [-8.11, 4.72, 35.88], [-10.27, 2.19, 34.55], [-10.27, 4.72, 34.41], [-8.11, 0.92, 33.72], [-8.11, 3.46, 33.72], [-10.27, 0.92, 32.29], [-10.27, 3.46, 32.29], [-8.11, 2.19, 31.58], [-8.11, 4.72, 31.47], [-10.27, 2.19, 30.12], [-10.27, 4.72, 30.0], [-8.11, 0.94, 29.3], [-8.11, 3.45, 29.29], [-10.28, 0.93, 27.88], [-10.28, 3.45, 27.88], [-8.11, 2.18, 27.16], [-8.11, 4.73, 27.04], [-10.24, 2.21, 25.74], [-10.23, 4.72, 25.63], [-8.11, 1.03, 24.89], [-8.11, 3.54, 24.94], [-1.63, 0.94, 36.65], [-1.62, 3.44, 36.65], [-12.44, 2.19, 36.02], [-12.43, 4.72, 35.88], [-1.63, 2.19, 34.55], [-1.62, 4.72, 34.41], [-12.43, 0.92, 33.72], [-12.43, 3.46, 33.72], [-1.62, 0.92, 32.29], [-1.62, 3.46, 32.29], [-12.43, 2.19, 31.58], [-12.43, 4.72, 31.47], [-1.62, 2.19, 30.12], [-1.63, 4.72, 30.0], [-12.44, 0.94, 29.29], [-12.44, 3.45, 29.29], [-1.62, 0.92, 27.84], [-1.62, 3.41, 27.84], [-12.46, 2.18, 27.13], [-12.46, 4.74, 27.04], [-1.62, 2.08, 25.56], [-1.62, 4.66, 25.55], [-12.3, 0.99, 24.9], [-12.41, 3.51, 24.99], [-5.95, 0.94, 36.65], [-5.95, 3.44, 36.65], [-3.79, 2.19, 36.02], [-3.79, 4.72, 35.88], [-5.95, 2.19, 34.55], [-5.95, 4.72, 34.41], [-3.79, 0.92, 33.72], [-3.79, 3.46, 33.72], [-5.95, 0.92, 32.29], [-5.95, 3.46, 32.29], [-3.79, 2.19, 31.58], [-3.79, 4.72, 31.47], [-5.95, 2.19, 30.12], [-5.95, 4.72, 30.0], [-3.78, 0.94, 29.29], [-3.78, 3.45, 29.29], [-5.93, 0.93, 27.88], [-5.94, 3.45, 27.88], [-3.76, 2.18, 27.13], [-3.77, 4.74, 27.04], [-5.98, 2.21, 25.74], [-5.99, 4.72, 25.63], [-3.93, 0.99, 24.9], [-3.81, 3.51, 24.99]], "relaxed_positions_A": [[-8.11, 2.48, 6.55], [-6.49, 3.78, 6.99], [-8.11, 1.31, 6.87], [-8.11, 0.13, 7.24], [-6.49, 3.56, 9.12], [-8.11, 4.95, 9.48], [-9.73, 2.41, 9.53], [-9.73, 1.26, 9.95], [-8.11, 4.58, 11.67], [-9.73, 0.91, 12.12], [-8.11, 3.44, 12.12], [-8.11, 2.3, 12.57], [-6.49, 0.56, 14.27], [-8.11, 1.95, 14.73], [-6.49, 4.48, 14.73], [-9.73, 3.34, 15.18], [-8.11, 1.59, 16.88], [-9.73, 2.99, 17.34], [-8.11, 0.46, 17.34], [-8.11, 4.38, 17.79], [-6.49, 2.62, 19.51], [-8.11, 4.04, 19.97], [-9.74, 1.49, 19.98], [-9.75, 0.35, 20.44], [-8.11, 3.66, 22.13], [-9.76, 5.03, 22.67], [-8.11, 2.5, 22.54], [-8.11, 1.33, 22.91], [-4.87, 2.48, 6.55], [-3.24, 3.78, 6.99], [-4.86, 1.31, 6.87], [-4.86, 0.13, 7.24], [-3.24, 3.56, 9.12], [-4.87, 4.95, 9.48], [-6.49, 2.41, 9.53], [-6.49, 1.26, 9.95], [-4.86, 4.58, 11.67], [-6.49, 0.91, 12.12], [-4.86, 3.44, 12.12], [-4.86, 2.3, 12.57], [-3.24, 0.56, 14.27], [-4.86, 1.95, 14.73], [-3.24, 4.48, 14.73], [-6.49, 3.34, 15.18], [-4.86, 1.59, 16.88], [-6.49, 2.99, 17.34], [-4.86, 0.46, 17.34], [-4.86, 4.38, 17.79], [-3.25, 2.64, 19.49], [-4.87, 4.03, 19.95], [-6.48, 1.49, 19.98], [-6.47, 0.35, 20.44], [-4.84, 3.64, 22.12], [-6.45, 5.03, 22.67], [-4.81, 2.51, 22.6], [-4.8, 1.37, 23.06], [-1.62, 2.48, 6.55], [-0.0, 3.78, 6.99], [-1.62, 1.31, 6.87], [-1.62, 0.13, 7.24], [-0.0, 3.56, 9.12], [-1.62, 4.95, 9.48], [-3.24, 2.41, 9.53], [-3.24, 1.26, 9.95], [-1.62, 4.58, 11.67], [-3.24, 0.91, 12.12], [-1.62, 3.44, 12.12], [-1.62, 2.3, 12.57], [0.0, 0.56, 14.27], [-1.62, 1.95, 14.73], [0.0, 4.48, 14.73], [-3.24, 3.34, 15.18], [-1.62, 1.59, 16.88], [-3.24, 2.99, 17.34], [-1.62, 0.46, 17.34], [-1.62, 4.38, 17.79], [-12.97, 2.64, 19.49], [-1.62, 4.04, 19.92], [-3.25, 1.51, 19.94], [-3.25, 0.37, 20.39], [-1.62, 3.71, 22.04], [-3.19, -0.0, 22.54], [-1.62, 2.59, 22.53], [-1.62, 1.47, 23.02], [-11.35, 2.48, 6.55], [-9.73, 3.78, 6.99], [-11.35, 1.31, 6.87], [-11.35, 0.13, 7.24], [-9.73, 3.56, 9.12], [-11.35, 4.95, 9.48], [-0.0, 2.41, 9.53], [-0.0, 1.26, 9.95], [-11.35, 4.58, 11.67], [0.0, 0.91, 12.12], [-11.35, 3.44, 12.12], [-11.35, 2.3, 12.57], [-9.73, 0.56, 14.27], [-11.35, 1.95, 14.73], [-9.73, 4.48, 14.73], [-12.97, 3.34, 15.18], [-11.35, 1.59, 16.88], [0.0, 2.99, 17.34], [-11.35, 0.46, 17.34], [-11.35, 4.38, 17.79], [-9.73, 2.62, 19.51], [-11.34, 4.03, 19.95], [-12.97, 1.51, 19.94], [-12.97, 0.37, 20.39], [-11.37, 3.64, 22.12], [-0.06, -0.0, 22.53], [-11.4, 2.51, 22.6], [-11.42, 1.37, 23.06], [-10.27, 0.93, 36.67], [-10.27, 3.43, 36.67], [-8.11, 2.17, 36.04], [-8.11, 4.71, 35.9], [-10.27, 2.18, 34.57], [-10.27, 4.71, 34.42], [-8.11, 0.9, 33.74], [-8.11, 3.45, 33.74], [-10.27, 0.9, 32.31], [-10.27, 3.45, 32.31], [-8.11, 2.18, 31.6], [-8.11, 4.71, 31.48], [-10.27, 2.18, 30.13], [-10.27, 4.71, 30.02], [-8.11, 0.91, 29.31], [-8.11, 3.43, 29.31], [-10.28, 0.9, 27.9], [-10.28, 3.44, 27.89], [-8.11, 2.17, 27.19], [-8.11, 4.71, 27.05], [-10.24, 2.16, 25.77], [-10.21, 4.68, 25.61], [-8.11, 0.95, 24.89], [-8.11, 3.49, 24.96], [-1.63, 0.93, 36.67], [-1.62, 3.43, 36.67], [-12.43, 2.17, 36.04], [-12.43, 4.71, 35.9], [-1.63, 2.18, 34.57], [-1.62, 4.71, 34.42], [-12.43, 0.9, 33.74], [-12.43, 3.45, 33.74], [-1.62, 0.9, 32.31], [-1.62, 3.45, 32.31], [-12.43, 2.18, 31.6], [-12.43, 4.71, 31.48], [-1.62, 2.18, 30.13], [-1.62, 4.71, 30.02], [-12.44, 0.92, 29.31], [-12.44, 3.44, 29.3], [-1.62, 0.9, 27.86], [-1.62, 3.42, 27.85], [-12.45, 2.17, 27.17], [-12.45, 4.72, 27.04], [-1.62, 2.09, 25.6], [-1.62, 4.65, 25.54], [-12.31, 0.96, 24.9], [-12.42, 3.49, 25.0], [-5.95, 0.93, 36.67], [-5.95, 3.43, 36.67], [-3.79, 2.17, 36.04], [-3.79, 4.71, 35.9], [-5.95, 2.18, 34.57], [-5.95, 4.71, 34.42], [-3.79, 0.9, 33.74], [-3.79, 3.45, 33.74], [-5.95, 0.9, 32.31], [-5.95, 3.45, 32.31], [-3.79, 2.18, 31.6], [-3.79, 4.71, 31.48], [-5.95, 2.18, 30.13], [-5.95, 4.71, 30.02], [-3.78, 0.92, 29.31], [-3.78, 3.43, 29.3], [-5.94, 0.9, 27.9], [-5.93, 3.44, 27.89], [-3.77, 2.17, 27.17], [-3.77, 4.72, 27.04], [-5.98, 2.16, 25.77], [-6.0, 4.68, 25.61], [-3.91, 0.96, 24.9], [-3.8, 3.49, 25.0]], "largest_force_eV_per_A": 0.034}, "run_times": ["structure search with the learned potential PET-MAD and D3 (184 atoms): 570 s on 16 vCPUs (Intel Xeon).", "r²SCAN+rVV10 potentials and edges of a bulk crystal in our DFT code (4 atoms): 4 s on 16 vCPUs (AMD EPYC).", "HSE06 band edges of a bulk crystal in our DFT code (4 atoms): 6 s on 16 vCPUs (AMD EPYC).", "r²SCAN+rVV10 relaxation of a slab in our DFT code, 3 runs (72 to 184 atoms): 131 to 703 s each on 16 vCPUs (Intel Xeon).", "r²SCAN+rVV10 single point of a slab in our DFT code, 3 runs (72 to 184 atoms): 115 to 516 s each on 16 vCPUs (Intel Xeon)."]}